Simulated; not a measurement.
{"reaction": "MoCl4 + SiH4 → Mo(SiH3)Cl3 + HCl", "what": "Silylation in the gas: the SiH3 of SiH4 takes the place of Cl on Mo, and that leaves with its H.", "about": "One reaction of two uncharged molecules in the gas. The first is a precursor for atomic layer or chemical vapour deposition, a fragment of one or the product of its earlier exchanges, and the other a co-reactant, etchant, by-product or radical that it may meet. Such reactions run where doses overlap, and are only analogues of those on a surface. The reaction was listed by rule, so the same pair may react faster in another way, and its molecules may never have been made. Each is taken as a monomer, though some, such as BH3 and many of Al's, dimerise. Formulas show which atoms are joined, and no multiple bonds.", "method": {"program": "PySCF 2.15.1, in Gaussian basis sets with density fitting. Elements beyond Kr have scalar-relativistic core potentials, and lighter ones no relativity.", "search": "The learned potential OrbMol-v2 searched each molecule's shapes, conformers and spins. It sought the path from random guesses with the bonds half made, and by drawing the free molecules together, and followed each saddle down on both sides. Isomers of one complex are taken to interconvert freely.", "structures": "The lowest few forms of each molecule and the lowest path's saddles were relaxed in ωB97X-D3(BJ), in def2-TZVP with def2-SVP on C and H. So were that path's intermediates, and the reactants' complex and the deepest one where the potential binds them by over 34 kJ/mol, in one whole spin. That functional also gave the harmonic vibrations (by finite differences), the dipoles, the Mayer bond orders and the Hirshfeld charges, whose free atoms are spherical, spin-restricted Hartree–Fock ones.", "energies": "Single points on those structures in def2-TZVPD, with no counterpoise correction. ωB97M-V is the main method, and each molecule has the spin that is lowest in it. Open shells are unrestricted, and so is a singlet saddle, pair's complex or molecule with a partly filled d shell, where ωB97X-D3(BJ) finds that lower. Those states were tested for stability only in that functional, from which the others start. The d⁰ molecules of Cr, Ru and Os were tested too, unless a doubt says otherwise, but are taken as open shells only where all four functionals prefer that by 8 kJ/mol or more, since exact exchange favours it. Other singlet molecules are restricted and untested. r²SCAN has no exact exchange, and usually puts barriers too low. Spin–orbit coupling is left out, but for the levels of free O, OH and halogen atoms, which are from separate first-order PBE0 runs in our DFT code.", "CCSD(T)": "On restricted Hartree–Fock orbitals with a frozen core, in def2-TZVPP, plus MP2's change on going to def2-QZVPP. It isn't extrapolated to a complete basis. Transition metals' outer s and p shells, and the d shells of Ga to Br and In to I, are correlated in these valence bases with no counterpoise correction, which overbinds their saddles and complexes (by up to 26 kJ/mol, or 39%, in a few tests in MP2).", "thermal_terms": "Ideal gases at 1 bar, of rigid rotors with unscaled harmonic vibrations, each in one conformer. The entropy of modes under about 100 cm⁻¹ is damped by Grimme's formula. All the methods share these terms.", "rates": "Transition-state theory from the free reactants over each saddle, with Eckart's tunnelling. That is in series with their meeting, as hard spheres 5 Å across, and with the products' parting, by detailed balance with such a meeting (or for a single product, with its falling apart at kT/h). They're forward rates, in the limit of high pressure, with any complex in a steady state. An error of 10 kJ/mol changes one eightfold at 300 °C. The shared entropies' error can be tenfold too, and isn't in the spread."}, "known_errors": ["Against measurements on small molecules, ωB97M-V missed three of our five marks. Its reaction enthalpies are off by 7 kJ/mol on average (8%) in 27 cases with no transition metal, which passed, and by 20 (24%) in 14 with one, which missed. Its 16 rates of abstraction are off threefold on average, which passed. Its 12 other rates are off twentyfold, and their changes between like cases by 106%, which missed. The worst are its only two of transition metals: Ti(NMe2)4 with NH3 is ten million times too slow, for no known reason, and Fe(CO)4 with H2, which changes spin, 20,000 times too fast. Its 20 activation energies are off by 7 kJ/mol (42%), which missed. In that order CCSD(T), which lacks that Ti case, is off by 6%, 16%, elevenfold, eightfold and 21%. Four more cases have no calculated rate. Nearly all the rates are of silanes and germanes, and none is of Mo, W, Ru, Rh or Ir, nor of an exchange between centres, a silylation, an addition to an oxo or a transfer of O.", "In 47 random cases with a rate, most of them small, a separate search from other random starts gave one over ten times higher in 1 (2%), by 300,000 times, and over ten times lower in 2.", "DFT refines only the potential's lowest saddle for a stage, unless that fails. "], "molecules": {"MoCl4": {"spin": "triplet", "other_spins_over_it_kJ_mol": {"singlet, as one determinant that mixes spins (⟨S²⟩ is 1.00 in ωB97M-V), so the pure spin's gap can be twice this": {"ωB97M-V": 33.9, "PW6B95-D3(BJ)": 32.3, "PBE0-D3(BJ)": 35.2, "r²SCAN-D4": 42.2}}, "reacting_bonds": ["Mo–Cl 2.22 Å, order 1.12"], "charges_e": ["Mo +0.61"], "dipole_D": 0.01, "symmetry_number": 12}, "SiH4": {"spin": "singlet", "reacting_bonds": ["H–Si 1.48 Å, order 0.96"], "dipole_D": 0.0, "symmetry_number": 12}, "Mo(SiH3)Cl3": {"spin": "triplet", "other_spins_over_it_kJ_mol": {"singlet, as one determinant that mixes spins (⟨S²⟩ is 1.00 in ωB97M-V), so the pure spin's gap can be twice this": {"ωB97M-V": 38.2, "PW6B95-D3(BJ)": 33.3, "PBE0-D3(BJ)": 35.7, "r²SCAN-D4": 38.7}}, "reacting_bonds": ["Mo–Si 2.46 Å, order 1.04"], "charges_e": ["Mo +0.49"], "dipole_D": 0.26, "symmetry_number": 3}, "HCl": {"spin": "singlet", "reacting_bonds": ["H–Cl 1.28 Å, order 0.99"], "dipole_D": 1.26, "symmetry_number": 1}}, "reaction_enthalpy_at_298_K_kJ_mol": {"ωB97M-V": 74.9, "PW6B95-D3(BJ)": 81.0, "PBE0-D3(BJ)": 74.1, "r²SCAN-D4": 87.0, "CCSD(T)": 72.1, "range": "14.9 kJ/mol, 19% of their mean size", "signs": "agree"}, "of_which_zero_point_kJ_mol": -2.1, "reaction_entropy_at_298_K_J_mol_K": 15.4, "ωB97M-V_reaction_free_energy_at_1_bar_kJ_mol": {"100 °C": 69.3, "200 °C": 67.6, "300 °C": 65.8, "400 °C": 63.9}, "paths": [{"whole_spin": "triplet", "tries": 192, "path": "The lowest found. A lower one may exist.", "stages": [{"saddle_between": "the reactants' complex and the products' complex, by descents in DFT", "imaginary_mode_cm-1": "796i", "enthalpy_over_the_free_reactants_at_298_K_kJ_mol": {"ωB97M-V": 136.6, "PW6B95-D3(BJ)": 127.1, "PBE0-D3(BJ)": 112.5, "r²SCAN-D4": 116.8, "CCSD(T)": 130.5, "range": "24.1 kJ/mol, 19% of their mean size", "signs": "agree"}, "of_which_zero_point_kJ_mol": -2.1, "entropy_at_298_K_J_mol_K": -130.3, "parting": ["Mo–Cl 2.50 Å, order 0.68", "H–Si 1.84 Å, order 0.27"], "forming": ["Mo–Si 2.63 Å, order 0.72", "H–Cl 1.61 Å, order 0.38"], "other_bonds_between_the_two": ["Mo–H 1.84 Å, order 0.28"], "charge_on_the_first_reactants_atoms_e": -0.11, "spin_on_them": 1.97, "structure_Å": "Mo 0.00 0.00 0.00; Cl 2.06 -0.70 -0.63; Cl -0.67 -1.79 1.15; Cl -0.77 0.72 -1.97; Cl -1.91 1.22 1.05; Si 1.50 1.71 1.33; H 2.29 0.77 2.14; H 2.23 2.34 0.21; H 0.89 2.75 2.19; H -0.31 1.41 1.15"}], "lowest_complexes_found": [{"what": "the reactants' complex", "enthalpy_over_the_free_reactants_at_298_K_kJ_mol": {"ωB97M-V": -8.1, "PW6B95-D3(BJ)": -9.6, "PBE0-D3(BJ)": -11.0, "r²SCAN-D4": -6.0, "range": "5.0 kJ/mol, 58% of their mean size", "signs": "agree"}, "entropy_at_298_K_J_mol_K": -118.9, "parting": ["Mo–Cl 2.23 Å, order 1.10", "H–Si 1.51 Å, order 0.69"], "forming": ["Mo–Si 3.17 Å, order 0.19", "H–Cl 2.63 Å, order 0.00"], "other_bonds_between_the_two": ["Mo–H 2.01 Å, order 0.23"], "charge_on_the_first_reactants_atoms_e": -0.07, "spin_on_them": 1.98}]}], "rates": {"°C": [100, 200, 300, 400], "log10_rate_constant_cm3_per_molecule_and_s": {"ωB97M-V": [-32.1, -27.9, -25.1, -23.1], "PW6B95-D3(BJ)": [-30.8, -26.9, -24.3, -22.4], "PBE0-D3(BJ)": [-28.8, -25.3, -23.0, -21.3], "r²SCAN-D4": [-29.4, -25.8, -23.3, -21.6], "CCSD(T)": [-31.3, -27.3, -24.6, -22.7], "range": [3.3, 2.6, 2.1, 1.8]}, "ωB97M-V_log10_chance_per_collision": [-22.8, -18.6, -15.9, -13.9], "ωB97M-V_limited_at_300_°C_by": "a saddle", "ωB97M-V_tunnelling_factor_at_the_highest_saddle": [1.5, 1.3, 1.2, 1.1]}, "run_times": ["search over shapes, conformers and spins, with the learned potential OrbMol-v2, 4 runs (2 to 8 atoms): 10 to 21 s each on 4 vCPUs (AMD EPYC, Intel Xeon).", "ωB97X-D3(BJ) relaxations and vibrations, and single points in four functionals, in PySCF, 2 runs (5 to 8 atoms): 1,090 to 2,130 s each on 16 vCPUs (AMD EPYC).", "ωB97X-D3(BJ) relaxations and vibrations, and single points in four functionals, in PySCF, 2 runs (2 to 5 atoms): 8 to 24 s each on 4 vCPUs (AMD EPYC).", "search for a reaction's path, with the learned potential OrbMol-v2, 2 runs (10 atoms): 216 to 395 s each on 16 vCPUs (AMD EPYC).", "ωB97X-D3(BJ) saddle search and vibrations, and single points in four functionals, in PySCF (10 atoms): 2,214 s on 8 vCPUs (AMD EPYC).", "ωB97X-D3(BJ) relaxation of a complex, its vibrations, and single points in four functionals, in PySCF (10 atoms): 1,294 s on 8 vCPUs (AMD EPYC).", "CCSD(T) in a triple-zeta basis, and MP2 in that and a quadruple-zeta one, in PySCF (10 atoms): 5,548 s on 32 vCPUs (AMD EPYC).", "CCSD(T) in a triple-zeta basis, and MP2 in that and a quadruple-zeta one, in PySCF, 2 runs (5 to 8 atoms): 1,144 to 3,301 s each on 16 vCPUs (AMD EPYC, Intel Xeon).", "CCSD(T) in a triple-zeta basis, and MP2 in that and a quadruple-zeta one, in PySCF, 2 runs (2 to 5 atoms): 4 to 38 s each on 4 vCPUs (AMD EPYC)."]}